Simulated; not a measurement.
{"material": "Pm-3m NiAl(110) on Pnnm RuSb₂(010)", "family": "metals on semiconductors and insulators", "design": {"substrate": "RuSb2", "film": "NiAl", "fit": 1}, "method": "One abrupt interface between two stoichiometric slabs in vacuum, at 0 K, with the film strained to the substrate. Indices are on the axes of each space group's standard setting. Each crystal was relaxed beforehand in r²SCAN+rVV10 in VASP. The learned potential PET-MAD ranked its faces and endings, and with D3 chose the arrangement, and but for magnetic metals and some other magnets set the film's thinning and inner displacements and each slab's far face, which DFT holds as they are. r²SCAN+rVV10 in our DFT code (PAW, 480 eV, dipole correction) relaxed up to 6 Å on each side of the interface, and the same atoms of each slab alone, for up to three pairs of endings. The values are those of the pair with the highest work of separation less the cost of its two cuts, which is the potential's less what the bare slabs gain in DFT. Band edges are those of the unstrained bulk crystals in HSE06, plus any spin–orbit shift from r²SCAN in VASP, lined up by the atoms' potentials in each slab's middle, and followed to the interface along any field there.", "check_against_measurements": {"summary": "The barriers were compared with published measurements on 249 pairs, whatever face was measured and with a pair's two barriers related by its measured gap, and were 0.45 eV off for electrons and 0.53 for holes (root mean square), with the largest misses on wide gaps. Their differences between two substrates under one metal beat predicting none, though for electrons only narrowly without the gaps of over 5 eV, but those between two metals on one substrate didn't: they were 0.44 eV off against 0.38, though 70% of those measured at 0.2 eV or more had the right sign. The works were compared with those of 62 pairs, mostly from liquid drops on ceramics or glass and then raised by 28% (the median by which the solid metals' calculated surface energies exceed their liquids' measured surface tensions), and were 0.76 J/m² too high on average, most of all on nitrides, SiC and diamond, and their differences were worse than predicting none (1.04 against 0.54 J/m²). The dipole is unchecked. Where two metals' barriers were calculated to differ by 0.65 eV or more, the measured difference was typically a third of that, so a ranking of metals is the calculation's, and may not hold in real contacts. The 25 electron barriers that were calculated at 0.6 eV or less, with 1.5 eV or more for holes, were 0.5 eV too low on average. About a fifth of the library was added after this comparison: most of its magnets, ordered alloys and semimetals, every crystal of over 24 atoms, and those with Pr, Nd or a noble gas. Eleven electron barriers with those metals, seven of them Cr's, were then 0.77 eV off, or 0.43 without Cr on BN, which was 2.2 eV too low. Three more were stopped unfinished.", "properties": {"electron barrier": {"bar": "missed, with an error in a change of substrate of 0.63 eV, against a bar of 0.40 and 1.31 for predicting no change", "least_change_taken_as_resolved": "0.65 eV"}, "hole barrier": {"bar": "missed, with an error in a change of substrate of 0.80 eV, against a bar of 0.40 and 1.71 for predicting no change", "least_change_taken_as_resolved": "0.8 eV"}}, "failed": {"a barrier's change between two metals on one substrate": "an error of 0.44 eV, against a bar of 0.40 and 0.38 for predicting no change", "work of separation": "an error in a change of 1.04 J/m², against a bar of 0.45 and 0.54 for predicting no change"}}, "known_limit": "Against measurements of liquid metals on crystals with a gap, this method's works of separation did worse than predicting no change. They are those of ideal, clean faces, and can be many times the measured ones, above all on diamond, SiC and nitrides.", "warnings": ["Nothing tests how far the two crystals would react in time, or whether this interface could be grown. Other faces, endings or oxygen contents can give very different values."], "caution": "Some of these results are doubtful; see the notes after them.", "substrate": {"formula": "RuSb2", "space_group": "Pnnm", "lattice_lengths_A": [5.96, 6.696, 3.201], "face": "(010)", "cells_in_the_ending": 1, "outer_planes_before_relaxing": "Sb, Ru at 0.9 Å, Sb at 1.9 Å", "on_the_relaxed_bare_face": "each element's outermost atom lies at a depth of 0.0 Å for Sb and 1.1 Å for Ru", "hse06_gap_eV": 0.52, "r2scan_rvv10_gap_without_spin_orbit_coupling_eV": 0.17, "spin_orbit_coupling_included": true, "bare_ionisation_energy_eV": 5.33, "bare_electron_affinity_eV": 4.81}, "film": {"formula": "NiAl", "space_group": "Pm-3m", "lattice_lengths_A": [2.857, 2.857, 2.857], "face": "(110)", "cells_in_the_ending": 1, "outer_planes_before_relaxing": "NiAl, NiAl at 2.0 Å", "on_the_relaxed_bare_face": "each element's outermost atom lies at a depth of 0.0 Å for Al and 0.2 Å for Ni", "note": "The lattice lengths are the unstrained crystal's, and the bare levels the strained film's.", "bare_work_function_eV": 4.87}, "fit": "5 cells of NiAl(110) on 3 of RuSb₂(010), with [1-1-2] along [101], in 57.2 Å² and 123 atoms; the film is strained by +2.6% and −3.3% in the plane and +0.6% along its normal", "values": {"electron_barrier_eV": -0.09, "hole_barrier_eV": 0.61, "work_of_separation_J_per_m2": 1.67, "shortest_distance_across_A": 2.5, "interface_dipole_eV": 0.15}, "standard_errors": {"electron_barrier_eV": 0.2, "hole_barrier_eV": 0.2, "interface_dipole_eV": 0.2}, "definitions": {"electron_barrier_eV": "The substrate's conduction edge less the Fermi level.", "hole_barrier_eV": "The Fermi level less the substrate's valence edge.", "work_of_separation_J_per_m2": "The energy to part the interface into two relaxed slabs, with the film still strained.", "shortest_distance_across_A": "The shortest distance between an atom of the substrate and one of the film.", "interface_dipole_eV": "How far joining raises the film's levels against the substrate's, from where a common vacuum level puts them.", "standard_errors": "Rough allowances for tied endings, a field in a slab, charge in r²SCAN's bands or a semimetal's gap on the k-mesh. They aren't statistical, and leave out the method's own error."}, "search": ["the learned potential PET-MAD, with D3's dispersion, relaxed 32 placings, and has a work of separation of 1.81 J/m² for this one", "RuSb₂ ends, before relaxing and in one cell of its face, in Sb, Ru at 0.9 Å, Sb at 1.9 Å", "NiAl ends, before relaxing and in one cell of its face, in NiAl, NiAl at 2.0 Å"], "other_endings": [], "bonding": "shortest distance across 2.50 Å (Ni–Sb, the film's atom first); contacts within 1.17 times their covalent radii and 0.7 Å of both atoms' shortest: Ni–Sb 12.2 per nm² at 2.50–2.92 Å, Al–Sb 5.2 per nm² at 2.56–2.84 Å, Al–Ru 5.2 per nm² at 2.68–2.81 Å, Ni–Ru 8.7 per nm² at 2.73–3.05 Å", "structure": {"cell_A": [[3.201, 5.96, 0.0], [-6.402, 5.96, 0.0], [0.0, 0.0, 48.0]], "symbols": "Sb Ru Sb Sb Ru Sb Sb Ru Sb Sb Ru Sb Sb Ru Sb Sb Ru Sb Sb Ru Sb Sb Ru Sb Sb Ru Sb Sb Ru Sb Sb Ru Sb Sb Ru Sb Sb Ru Sb Sb Ru Sb Sb Ru Sb Sb Ru Sb Sb Ru Sb Sb Ru Sb Sb Ru Sb Sb Ru Sb Sb Ru Sb Ni Al Ni Al Ni Al Ni Al Ni Al Ni Al Ni Al Ni Al Ni Al Ni Al Ni Al Ni Al Ni Al Ni Al Ni Al Ni Al Ni Al Ni Al Ni Al Ni Al Ni Al Ni Al Ni Al Ni Al Ni Al Ni Al Ni Al Ni Al Ni Al Ni Al", "substrate_atoms": 63, "positions_from_the_learned_potential_A": [[-1.6, 10.06, 7.01], [-3.2, 5.88, 8.15], [-1.6, 7.84, 8.93], [-3.2, 10.82, 10.46], [-1.6, 8.93, 11.37], [-3.2, 7.04, 12.32], [-1.6, 10.02, 13.77], [-3.2, 5.96, 14.72], [-1.6, 7.85, 15.67], [-3.2, 10.83, 17.12], [-1.6, 8.94, 18.07], [-3.2, 7.04, 19.02], [-1.6, 10.02, 20.47], [-3.2, 5.96, 21.42], [-1.6, 7.85, 22.37], [-3.2, 10.83, 23.82], [-1.58, 9.0, 24.78], [-3.15, 7.08, 25.69], [-4.75, 4.44, 27.1], [-2.88, 6.09, 28.15], [-1.54, 8.22, 28.79], [1.6, 4.1, 7.01], [-3.2, 11.83, 8.15], [-4.8, 7.84, 8.93], [-0.0, 4.86, 10.46], [-4.8, 8.93, 11.37], [0.0, 1.08, 12.32], [1.6, 4.06, 13.77], [0.0, 0.0, 14.72], [-4.8, 7.85, 15.67], [-0.0, 4.87, 17.12], [-4.8, 8.94, 18.07], [0.0, 1.08, 19.02], [1.6, 4.06, 20.47], [0.0, 0.0, 21.42], [-4.8, 7.85, 22.37], [-0.0, 4.87, 23.82], [1.58, 2.97, 24.79], [-0.04, 1.04, 25.71], [1.55, 4.05, 27.18], [2.97, 5.88, 28.23], [-4.8, 7.67, 28.79], [-1.6, 4.1, 7.01], [0.0, 5.88, 8.15], [-1.6, 1.88, 8.93], [-3.2, 4.86, 10.46], [-1.6, 2.97, 11.37], [0.0, 7.04, 12.32], [-1.6, 4.06, 13.77], [-0.0, 5.96, 14.72], [-1.6, 1.9, 15.67], [-3.2, 4.87, 17.12], [-1.6, 2.98, 18.07], [0.0, 7.04, 19.02], [-1.6, 4.06, 20.47], [-0.0, 5.96, 21.42], [-1.6, 1.9, 22.37], [-3.2, 4.87, 23.82], [-1.61, 2.97, 24.75], [-0.02, 7.03, 25.72], [-1.57, 4.23, 27.0], [-0.05, 5.92, 28.24], [-1.67, 1.92, 28.64], [-4.93, 5.13, 40.85], [-2.04, 8.71, 40.99], [-0.76, 9.3, 38.86], [-3.01, 10.5, 38.91], [-4.93, 5.13, 36.88], [-2.05, 8.71, 36.87], [-0.78, 9.3, 34.88], [-3.01, 10.5, 34.81], [-4.92, 5.11, 32.72], [-2.1, 8.7, 32.87], [-0.84, 9.17, 30.98], [-3.01, 10.48, 30.56], [-0.44, 2.75, 40.85], [2.44, 6.33, 40.99], [0.52, 0.96, 38.86], [-1.73, 2.15, 38.91], [-0.44, 2.75, 36.88], [2.44, 6.33, 36.87], [-5.88, 6.93, 34.85], [-1.74, 2.15, 34.84], [-0.3, 2.73, 32.94], [2.45, 6.31, 32.84], [0.52, 1.03, 30.91], [-1.71, 2.29, 31.17], [-2.36, 6.33, 40.85], [-2.68, 3.94, 40.99], [-1.4, 4.54, 38.86], [-3.65, 5.73, 38.91], [-2.37, 6.33, 36.88], [-2.69, 3.94, 36.87], [-1.41, 4.52, 34.84], [-3.66, 5.72, 34.84], [-2.37, 6.32, 32.82], [-2.7, 3.96, 32.85], [-1.71, 4.23, 29.71], [-3.61, 5.53, 30.65], [2.12, 3.94, 40.85], [-4.61, 7.52, 40.99], [-3.33, 8.11, 38.86], [0.84, 3.34, 38.91], [2.12, 3.94, 36.88], [-4.61, 7.52, 36.87], [-3.32, 8.1, 34.87], [0.89, 3.36, 34.88], [2.11, 3.95, 32.69], [-4.56, 7.5, 32.82], [-3.2, 7.96, 30.81], [0.6, 3.59, 30.73], [0.2, 7.52, 40.85], [-0.12, 5.14, 40.99], [1.16, 5.73, 38.86], [-1.09, 6.92, 38.91], [0.2, 7.52, 36.88], [-0.13, 5.13, 36.87], [1.17, 5.75, 34.87], [-1.1, 6.91, 34.87], [0.09, 7.46, 32.82], [-0.09, 5.1, 32.87], [1.36, 5.85, 30.69], [-1.01, 6.41, 30.74]], "relaxed_positions_A": [[-1.6, 10.06, 7.01], [-3.2, 5.88, 8.15], [-1.6, 7.84, 8.93], [-3.2, 10.82, 10.46], [-1.6, 8.93, 11.37], [-3.2, 7.04, 12.32], [-1.6, 10.02, 13.77], [-3.2, 5.96, 14.72], [-1.6, 7.85, 15.67], [-3.2, 10.83, 17.12], [-1.6, 8.94, 18.07], [-3.2, 7.04, 19.02], [-1.6, 10.02, 20.47], [-3.2, 5.96, 21.42], [-1.6, 7.85, 22.37], [-3.2, 10.83, 23.82], [-1.59, 8.99, 24.77], [-3.16, 7.08, 25.71], [-4.77, 4.41, 27.11], [-2.89, 6.07, 28.14], [-1.56, 8.18, 28.79], [1.6, 4.1, 7.01], [-3.2, 11.83, 8.15], [-4.8, 7.84, 8.93], [-0.0, 4.86, 10.46], [-4.8, 8.93, 11.37], [0.0, 1.08, 12.32], [1.6, 4.06, 13.77], [0.0, 0.0, 14.72], [-4.8, 7.85, 15.67], [0.0, 4.87, 17.12], [-4.8, 8.94, 18.07], [0.0, 1.08, 19.02], [1.6, 4.06, 20.47], [0.0, 0.0, 21.42], [-4.8, 7.85, 22.37], [0.0, 4.87, 23.82], [1.58, 2.96, 24.79], [-0.04, 1.05, 25.73], [1.54, 4.06, 27.18], [2.95, 5.89, 28.24], [-4.81, 7.67, 28.82], [-1.6, 4.1, 7.01], [0.0, 5.88, 8.15], [-1.6, 1.88, 8.93], [-3.2, 4.86, 10.46], [-1.6, 2.97, 11.37], [0.0, 7.04, 12.32], [-1.6, 4.06, 13.77], [0.0, 5.96, 14.72], [-1.6, 1.9, 15.67], [-3.2, 4.87, 17.12], [-1.6, 2.98, 18.07], [0.0, 7.04, 19.02], [-1.6, 4.06, 20.47], [0.0, 5.96, 21.42], [-1.6, 1.9, 22.37], [-3.2, 4.87, 23.82], [-1.61, 2.98, 24.74], [-0.02, 7.06, 25.71], [-1.59, 4.21, 27.01], [-0.06, 5.97, 28.16], [-1.67, 1.94, 28.68], [-4.91, 5.12, 40.91], [-2.03, 8.7, 41.05], [-0.75, 9.29, 38.93], [-2.99, 10.48, 38.98], [-4.91, 5.12, 36.95], [-2.03, 8.69, 36.94], [-0.76, 9.29, 34.93], [-2.99, 10.49, 34.87], [-4.91, 5.1, 32.74], [-2.07, 8.7, 32.91], [-0.83, 9.16, 30.99], [-3.0, 10.49, 30.56], [-0.43, 2.74, 40.91], [2.45, 6.31, 41.05], [0.53, 0.95, 38.93], [-1.71, 2.14, 38.98], [-0.43, 2.73, 36.95], [2.45, 6.31, 36.94], [-5.87, 6.91, 34.92], [-1.72, 2.14, 34.89], [-0.27, 2.71, 32.99], [2.45, 6.3, 32.89], [0.54, 1.01, 30.98], [-1.68, 2.29, 31.21], [-2.35, 6.31, 40.91], [-2.67, 3.93, 41.05], [-1.39, 4.52, 38.93], [-3.63, 5.71, 38.98], [-2.35, 6.31, 36.95], [-2.67, 3.93, 36.94], [-1.4, 4.51, 34.9], [-3.65, 5.71, 34.89], [-2.37, 6.32, 32.85], [-2.69, 3.95, 32.9], [-1.65, 4.25, 29.76], [-3.6, 5.54, 30.67], [2.13, 3.93, 40.91], [-4.59, 7.5, 41.05], [-3.31, 8.1, 38.93], [0.85, 3.33, 38.98], [2.13, 3.93, 36.95], [-4.59, 7.5, 36.94], [-3.3, 8.09, 34.93], [0.9, 3.35, 34.94], [2.14, 3.95, 32.75], [-4.54, 7.49, 32.88], [-3.2, 7.98, 30.86], [0.67, 3.54, 30.79], [0.21, 7.5, 40.91], [-0.11, 5.12, 41.05], [1.17, 5.71, 38.93], [-1.07, 6.91, 38.98], [0.21, 7.5, 36.95], [-0.11, 5.12, 36.94], [1.16, 5.75, 34.92], [-1.08, 6.9, 34.92], [0.1, 7.44, 32.85], [-0.08, 5.08, 32.9], [1.34, 5.84, 30.74], [-1.01, 6.43, 30.77]], "largest_force_eV_per_A": 0.054}, "notes_on_the_results": {"warnings": ["Alone, the slab of RuSb₂ has states deep in its gap, as a face that isn't fully reconstructed does. Its bare levels, the dipole and the work may therefore be far from a real surface's, and so may the line-up where the crystals hardly bond.", "The Fermi level has reached r²SCAN's own conduction band, whose carriers hold it back, so the barriers are less sure. The edges are read just behind the relaxed atoms.", "A negative barrier's size isn't reliable, since the edges were corrected after the charge had settled, and the k-mesh misses the band's extremum. It means that there is little or no barrier, and that the other is about the gap."]}, "run_times": ["structure search with the learned potential PET-MAD and D3 (123 atoms): 118 s on 16 vCPUs (Intel Xeon).", "r²SCAN+rVV10 potentials and edges of a bulk crystal in our DFT code (6 atoms): 5 s on 16 vCPUs (AMD EPYC).", "HSE06 band edges of a bulk crystal in our DFT code (6 atoms): 38 s on 16 vCPUs (Intel Xeon).", "r²SCAN+rVV10 relaxation of a slab in our DFT code, 3 runs (60 to 123 atoms): 68 to 621 s each on 16 vCPUs (AMD EPYC, Intel Xeon).", "r²SCAN+rVV10 single point of a slab in our DFT code, 3 runs (60 to 123 atoms): 29 to 688 s each on 16 vCPUs (AMD EPYC, Intel Xeon)."]}